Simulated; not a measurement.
{"series": "Selective deposition: Ti(NMe₂)₄ [tetrakis(dimethylamido)titanium] on a layer of BuSH [butanethiol] on each surface", "what_changes": "the surface", "about": "These values are gathered from the members' own records, and the series may have further members that aren't given here. A pair of members is compared in the methods that have both. The methods disagree on it if two put it in opposite orders, each by more than any stated margin, and it's otherwise too close to tell if one is within that margin. Signs are counted likewise. A percentage is null where the mean size is within the margin. Agreement between methods doesn't show that they're right.", "quantities": [{"quantity": "the whole precursor's adsorption energy on the full layer, in eV", "methods_and_checks": ["Plane-wave PAW DFT on slabs in the DFT code. Learned potentials proposed the structures, r²SCAN+rVV10 converged them, and any other method is a single point on those. Energies have no zero-point terms. Each member has the fastest of its searched reactions, by transition-state theory at 250 °C and 10 Pa, so the sort can change along the series. A product can fall back until its by-product leaves, or until a further step uses it up, which is assumed to take a second. An H atom that splits off an arriving molecule on a metal is assumed not to return. The layer is one packing in a small periodic cell, on an ideal slab, and a missing molecule repeats in every cell. A real layer has a range of gaps, and boundaries and dirt, and can spread aside to make room. A co-reactant can also change it, as by hydrolysing a silane's remaining ligands. So these numbers don't say whether a real film grows. No barrier in a layer has been checked against a measurement. Forty cases on layers were searched again, from another seed and with twice the effort. In r²SCAN+rVV10, 76 bound states moved by 0.06 eV on average (5% of the binding), and three were lower by 0.2 to 0.9 eV. 126 reactions' tops moved by 0.15 eV (13% of their mean distance from the gas's level): 12 were lower by 0.2 to 1.3 eV, and 14 higher by 0.2 to 1.0. So the fastest rate at 250 °C moved over a hundredfold on 17 of 75 faces. Both searches share their potentials and their rules for sites, and can miss the same path. These are calculated steps on ideal slabs, and no forecast of whether or where a film grows, even where the methods agree. A rule that we built on such steps called 22 of 50 published cases of selective deposition rightly (44%), where always saying “no selectivity” gets 25."], "members": [{"member": "amorphous TiO₂ with 4.1 OH per nm²", "r²SCAN+rVV10": -1.58, "rev-vdW-DF2": -1.33, "optB88-vdW": -1.71, "HSE06-D3(BJ)": -1.61}, {"member": "bare Ru(0001)", "r²SCAN+rVV10": -0.62, "rev-vdW-DF2": -0.52, "optB88-vdW": -0.81}], "agreement": {"margin": 0.1, "all methods": {"on_each_member's_sign": {"agree": 2, "disagree": 0}, "on_each_pair's_order": {"agree": 1, "disagree": 0}}, "rev-vdW-DF2 against r²SCAN+rVV10": {"on_each_member's_sign": {"agree": 2, "disagree": 0}, "on_each_pair's_order": {"agree": 1, "disagree": 0}, "mean_difference": 0.175, "mean_absolute_difference_as_percent_of_the_mean_size": 15.9, "mean_absolute_difference_in_changes_between_members_as_percent_of_their_mean_size": 15.6}, "optB88-vdW against r²SCAN+rVV10": {"on_each_member's_sign": {"agree": 2, "disagree": 0}, "on_each_pair's_order": {"agree": 1, "disagree": 0}, "mean_difference": -0.16, "mean_absolute_difference_as_percent_of_the_mean_size": 14.5, "mean_absolute_difference_in_changes_between_members_as_percent_of_their_mean_size": 6.3}}}, {"quantity": "the whole precursor's adsorption energy on the layer with one molecule missing, in eV", "methods_and_checks": ["Plane-wave PAW DFT on slabs in the DFT code. Learned potentials proposed the structures, r²SCAN+rVV10 converged them, and any other method is a single point on those. Energies have no zero-point terms. Each member has the fastest of its searched reactions, by transition-state theory at 250 °C and 10 Pa, so the sort can change along the series. A product can fall back until its by-product leaves, or until a further step uses it up, which is assumed to take a second. An H atom that splits off an arriving molecule on a metal is assumed not to return. The layer is one packing in a small periodic cell, on an ideal slab, and a missing molecule repeats in every cell. A real layer has a range of gaps, and boundaries and dirt, and can spread aside to make room. A co-reactant can also change it, as by hydrolysing a silane's remaining ligands. So these numbers don't say whether a real film grows. No barrier in a layer has been checked against a measurement. Forty cases on layers were searched again, from another seed and with twice the effort. In r²SCAN+rVV10, 76 bound states moved by 0.06 eV on average (5% of the binding), and three were lower by 0.2 to 0.9 eV. 126 reactions' tops moved by 0.15 eV (13% of their mean distance from the gas's level): 12 were lower by 0.2 to 1.3 eV, and 14 higher by 0.2 to 1.0. So the fastest rate at 250 °C moved over a hundredfold on 17 of 75 faces. Both searches share their potentials and their rules for sites, and can miss the same path. These are calculated steps on ideal slabs, and no forecast of whether or where a film grows, even where the methods agree. A rule that we built on such steps called 22 of 50 published cases of selective deposition rightly (44%), where always saying “no selectivity” gets 25."], "members": [{"member": "amorphous TiO₂ with 4.1 OH per nm²", "r²SCAN+rVV10": -1.58, "rev-vdW-DF2": -1.32, "optB88-vdW": -1.69, "HSE06-D3(BJ)": -1.6}, {"member": "bare Ru(0001)", "r²SCAN+rVV10": -0.63, "rev-vdW-DF2": -0.56, "optB88-vdW": -0.86}], "agreement": {"margin": 0.1, "all methods": {"on_each_member's_sign": {"agree": 2, "disagree": 0}, "on_each_pair's_order": {"agree": 1, "disagree": 0}}, "rev-vdW-DF2 against r²SCAN+rVV10": {"on_each_member's_sign": {"agree": 2, "disagree": 0}, "on_each_pair's_order": {"agree": 1, "disagree": 0}, "mean_difference": 0.165, "mean_absolute_difference_as_percent_of_the_mean_size": 14.9, "mean_absolute_difference_in_changes_between_members_as_percent_of_their_mean_size": 20.0}, "optB88-vdW against r²SCAN+rVV10": {"on_each_member's_sign": {"agree": 2, "disagree": 0}, "on_each_pair's_order": {"agree": 1, "disagree": 0}, "mean_difference": -0.17, "mean_absolute_difference_as_percent_of_the_mean_size": 15.4, "mean_absolute_difference_in_changes_between_members_as_percent_of_their_mean_size": 12.6}}}, {"quantity": "the energy of the fastest reaction's top on the layer with one molecule missing, from the reactants, in eV", "methods_and_checks": ["Plane-wave PAW DFT on slabs in the DFT code. Learned potentials proposed the structures, r²SCAN+rVV10 converged them, and any other method is a single point on those. Energies have no zero-point terms. Each member has the fastest of its searched reactions, by transition-state theory at 250 °C and 10 Pa, so the sort can change along the series. A product can fall back until its by-product leaves, or until a further step uses it up, which is assumed to take a second. An H atom that splits off an arriving molecule on a metal is assumed not to return. The layer is one packing in a small periodic cell, on an ideal slab, and a missing molecule repeats in every cell. A real layer has a range of gaps, and boundaries and dirt, and can spread aside to make room. A co-reactant can also change it, as by hydrolysing a silane's remaining ligands. So these numbers don't say whether a real film grows. No barrier in a layer has been checked against a measurement. Forty cases on layers were searched again, from another seed and with twice the effort. In r²SCAN+rVV10, 76 bound states moved by 0.06 eV on average (5% of the binding), and three were lower by 0.2 to 0.9 eV. 126 reactions' tops moved by 0.15 eV (13% of their mean distance from the gas's level): 12 were lower by 0.2 to 1.3 eV, and 14 higher by 0.2 to 1.0. So the fastest rate at 250 °C moved over a hundredfold on 17 of 75 faces. Both searches share their potentials and their rules for sites, and can miss the same path. These are calculated steps on ideal slabs, and no forecast of whether or where a film grows, even where the methods agree. A rule that we built on such steps called 22 of 50 published cases of selective deposition rightly (44%), where always saying “no selectivity” gets 25."], "members": [{"member": "amorphous TiO₂ with 4.1 OH per nm²", "note": "O–H* + Ti(NMe₂)₄ → O–Ti(NMe₂)₃* + HNMe₂.", "r²SCAN+rVV10": -1.12, "rev-vdW-DF2": -0.94, "optB88-vdW": -1.36, "HSE06-D3(BJ)": -1.1}, {"member": "bare Ru(0001)", "note": "Ti(NMe₂)₄ → C₈H₂₃N₄Ti* + H*, by C–H scission. Its product has a TiC₈H₂₃N₄ with no bond to the face or the layer. Whether that would stay wasn't calculated.", "r²SCAN+rVV10": 1.56, "rev-vdW-DF2": 1.88, "optB88-vdW": 1.38}], "agreement": {"margin": 0.1, "all methods": {"on_each_member's_sign": {"agree": 2, "disagree": 0}, "on_each_pair's_order": {"agree": 1, "disagree": 0}}, "rev-vdW-DF2 against r²SCAN+rVV10": {"on_each_member's_sign": {"agree": 2, "disagree": 0}, "on_each_pair's_order": {"agree": 1, "disagree": 0}, "mean_difference": 0.25, "mean_absolute_difference_as_percent_of_the_mean_size": 18.7, "mean_absolute_difference_in_changes_between_members_as_percent_of_their_mean_size": 5.2}, "optB88-vdW against r²SCAN+rVV10": {"on_each_member's_sign": {"agree": 2, "disagree": 0}, "on_each_pair's_order": {"agree": 1, "disagree": 0}, "mean_difference": -0.21, "mean_absolute_difference_as_percent_of_the_mean_size": 15.7, "mean_absolute_difference_in_changes_between_members_as_percent_of_their_mean_size": 2.2}}}]}